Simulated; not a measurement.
{"series": "Adsorption of Hhfac on bixbyite In₂O₃(111)", "what_changes": "how the surface is ended", "about": "These values are gathered from the members' own records, and the series may have further members that aren't given here. A pair of members is compared in the methods that have both. The methods disagree on it if two put it in opposite orders, each by more than any stated margin, and it's otherwise too close to tell if one is within that margin. Signs are counted likewise. A percentage is null where the mean size is within the margin. Agreement between methods doesn't show that they're right.", "quantities": [{"quantity": "adsorption energy, in eV", "methods_and_checks": ["Plane-wave PAW DFT, with one adsorbate in a periodic slab's cell. A learned potential proposed the poses, r²SCAN+rVV10 relaxed the best, and the other functionals took its lowest structure, which they relaxed again on metals and left as it was elsewhere, so another form may be lower in them. Each value is for the lowest structure found in which the adsorbate stays whole, counted from the clean slab and the free adsorbate, and is negative for binding. A member that reacted in every start, or in effect in its lowest structure, is missing. Reactions weren't searched for and no barrier was calculated, so a member with no remark on a lower product may be only metastable too. Members can also differ in their cell, as each one's coverage shows, and unlike surfaces in their slab's thickness and in how fully they're ended."], "members": [{"member": "bare bixbyite In₂O₃(111)", "note": "0.6 per nm²; C bonded to the surface's O at 1.41 Å; its class is unchecked against measurements", "r²SCAN+rVV10": -2.41, "rev-vdW-DF2": -1.73, "RPBE-D3": -1.23, "HSE06-D3": -2.39, "ωB97M-V": -2.65}, {"member": "fluorinated bixbyite In₂O₃(111), with 3.4 bridging F per nm²", "note": "0.6 per nm²; C bonded to the surface's O at 1.40 Å, with 1 In–O bond of the slab opened; the search also met a lower product of a reaction, at -2.02 eV in r²SCAN+rVV10; its class is unchecked against measurements", "r²SCAN+rVV10": -1.57, "rev-vdW-DF2": -0.97, "RPBE-D3": -0.48, "HSE06-D3": -1.47, "ωB97M-V": -1.65}, {"member": "hydroxylated bixbyite In₂O₃(111), with 3.4 bridging OH per nm²", "note": "0.6 per nm²; C bonded to the surface's O at 1.42 Å, hydrogen-bonded; the search also met a lower product of a reaction, at -2.07 eV in r²SCAN+rVV10; its class is unchecked against measurements", "r²SCAN+rVV10": -1.64, "rev-vdW-DF2": -0.94, "RPBE-D3": -0.43, "HSE06-D3": -1.5, "ωB97M-V": -1.77}], "agreement": {"margin": 0.05, "all methods": {"on_each_member's_sign": {"agree": 3, "disagree": 0}, "on_each_pair's_order": {"agree": 2, "disagree": 0, "too_close_to_tell": 1}}, "rev-vdW-DF2 against r²SCAN+rVV10": {"on_each_member's_sign": {"agree": 3, "disagree": 0}, "on_each_pair's_order": {"agree": 2, "disagree": 0, "too_close_to_tell": 1}, "mean_difference": 0.66, "mean_absolute_difference_as_percent_of_the_mean_size": 35.2, "mean_absolute_difference_in_changes_between_members_as_percent_of_their_mean_size": 11.9}, "RPBE-D3 against r²SCAN+rVV10": {"on_each_member's_sign": {"agree": 3, "disagree": 0}, "on_each_pair's_order": {"agree": 2, "disagree": 0, "too_close_to_tell": 1}, "mean_difference": 1.16, "mean_absolute_difference_as_percent_of_the_mean_size": 61.9, "mean_absolute_difference_in_changes_between_members_as_percent_of_their_mean_size": 14.3}, "HSE06-D3 against r²SCAN+rVV10": {"on_each_member's_sign": {"agree": 3, "disagree": 0}, "on_each_pair's_order": {"agree": 2, "disagree": 0, "too_close_to_tell": 1}, "mean_difference": 0.0867, "mean_absolute_difference_as_percent_of_the_mean_size": 4.6, "mean_absolute_difference_in_changes_between_members_as_percent_of_their_mean_size": 14.3}, "ωB97M-V against r²SCAN+rVV10": {"on_each_member's_sign": {"agree": 3, "disagree": 0}, "on_each_pair's_order": {"agree": 3, "disagree": 0}, "mean_difference": -0.15, "mean_absolute_difference_as_percent_of_the_mean_size": 8.0, "mean_absolute_difference_in_changes_between_members_as_percent_of_their_mean_size": 19.0}}}]}